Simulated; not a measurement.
{"material": "Cmcm VB(001) on Pbcn CaB₂O₄(001)", "family": "metals on semiconductors and insulators", "design": {"substrate": "CaB2O4", "film": "VB", "fit": 1}, "method": "One abrupt interface between two stoichiometric slabs in vacuum, at 0 K, with the film strained to the substrate. Indices are on the axes of each space group's standard setting. Each crystal was relaxed beforehand in r²SCAN+rVV10 in VASP. The learned potential PET-MAD ranked its faces and endings, and with D3 chose the arrangement, and but for magnetic metals and some other magnets set the film's thinning and inner displacements and each slab's far face, which DFT holds as they are. r²SCAN+rVV10 in our DFT code (PAW, 480 eV, dipole correction) relaxed up to 6 Å on each side of the interface, and the same atoms of each slab alone, for up to three pairs of endings. The values are those of the pair with the highest work of separation less the cost of its two cuts, which is the potential's less what the bare slabs gain in DFT. Band edges are those of the unstrained bulk crystals in HSE06, plus any spin–orbit shift from r²SCAN in VASP, lined up by the atoms' potentials in each slab's middle, and followed to the interface along any field there.", "check_against_measurements": {"summary": "The barriers were compared with published measurements on 249 pairs, whatever face was measured and with a pair's two barriers related by its measured gap, and were 0.45 eV off for electrons and 0.53 for holes (root mean square), with the largest misses on wide gaps. Their differences between two substrates under one metal beat predicting none, though for electrons only narrowly without the gaps of over 5 eV, but those between two metals on one substrate didn't: they were 0.44 eV off against 0.38, though 70% of those measured at 0.2 eV or more had the right sign. The works were compared with those of 62 pairs, mostly from liquid drops on ceramics or glass and then raised by 28% (the median by which the solid metals' calculated surface energies exceed their liquids' measured surface tensions), and were 0.76 J/m² too high on average, most of all on nitrides, SiC and diamond, and their differences were worse than predicting none (1.04 against 0.54 J/m²). The dipole is unchecked. Where two metals' barriers were calculated to differ by 0.65 eV or more, the measured difference was typically a third of that, so a ranking of metals is the calculation's, and may not hold in real contacts. The 25 electron barriers that were calculated at 0.6 eV or less, with 1.5 eV or more for holes, were 0.5 eV too low on average. About a fifth of the library was added after this comparison: most of its magnets, ordered alloys and semimetals, every crystal of over 24 atoms, and those with Pr, Nd or a noble gas. Eleven electron barriers with those metals, seven of them Cr's, were then 0.77 eV off, or 0.43 without Cr on BN, which was 2.2 eV too low. Three more were stopped unfinished.", "properties": {"electron barrier": {"bar": "missed, with an error in a change of substrate of 0.63 eV, against a bar of 0.40 and 1.31 for predicting no change", "least_change_taken_as_resolved": "0.65 eV"}, "hole barrier": {"bar": "missed, with an error in a change of substrate of 0.80 eV, against a bar of 0.40 and 1.71 for predicting no change", "least_change_taken_as_resolved": "0.8 eV"}}, "failed": {"a barrier's change between two metals on one substrate": "an error of 0.44 eV, against a bar of 0.40 and 0.38 for predicting no change", "work of separation": "an error in a change of 1.04 J/m², against a bar of 0.45 and 0.54 for predicting no change"}}, "known_limit": "Against measurements of liquid metals on crystals with a gap, this method's works of separation did worse than predicting no change. They are those of ideal, clean faces, and can be many times the measured ones, above all on diamond, SiC and nitrides.", "warnings": ["Only those faces of CaB₂O₄ that have small cells were tried, so it may have one of lower energy.", "Nothing tests whether the two crystals would react, or whether this interface could be grown. Other faces, endings or oxygen contents can give very different values."], "substrate": {"formula": "CaB2O4", "space_group": "Pbcn", "lattice_lengths_A": [11.622, 4.276, 6.104], "face": "(001)", "cells_in_the_ending": 1, "outer_planes_before_relaxing": "B₂O₂, O₂ at 0.3 Å, Ca₂ at 1.0 Å, B₂O₂ at 1.6 Å", "hse06_gap_eV": 7.22, "r2scan_rvv10_gap_without_spin_orbit_coupling_eV": 5.96, "spin_orbit_coupling_included": false, "bare_ionisation_energy_eV": 7.33, "bare_electron_affinity_eV": 0.11}, "film": {"formula": "VB", "space_group": "Cmcm", "lattice_lengths_A": [3.031, 7.999, 2.955], "face": "(001)", "cells_in_the_ending": 1, "outer_planes_before_relaxing": "VB, VB at 1.5 Å, VB at 3.0 Å", "note": "The lattice lengths are the unstrained crystal's, and the bare levels the strained film's.", "bare_work_function_eV": 4.06}, "fit": "4 cells of VB(001) on 1 of CaB₂O₄(001), with [1-10] along [010], in 49.7 Å² and 148 atoms; the film is strained by +2.5% and +0.0% in the plane and −0.3% along its normal", "values": {"electron_barrier_eV": 3.19, "hole_barrier_eV": 4.03, "work_of_separation_J_per_m2": 1.28, "shortest_distance_across_A": 1.97, "interface_dipole_eV": 0.75}, "standard_errors": {}, "definitions": {"electron_barrier_eV": "The substrate's conduction edge less the Fermi level.", "hole_barrier_eV": "The Fermi level less the substrate's valence edge.", "work_of_separation_J_per_m2": "The energy to part the interface into two relaxed slabs, with the film still strained.", "shortest_distance_across_A": "The shortest distance between an atom of the substrate and one of the film.", "interface_dipole_eV": "How far joining raises the film's levels against the substrate's, from where a common vacuum level puts them."}, "search": ["the learned potential PET-MAD, with D3's dispersion, relaxed 32 placings, and has a work of separation of 1.41 J/m² for this one", "CaB₂O₄ ends, before relaxing and in one cell of its face, in B₂O₂, O₂ at 0.3 Å, Ca₂ at 1.0 Å, B₂O₂ at 1.6 Å", "VB ends, before relaxing and in one cell of its face, in VB, VB at 1.5 Å, VB at 3.0 Å"], "other_endings": [], "bonding": "shortest distance across 1.97 Å (B–B, the film's atom first); contacts within 1.17 times their covalent radii and 0.7 Å of both atoms' shortest: V–O 8.0 per nm² at 2.00–2.37 Å, V–B 6.0 per nm² at 2.32–2.65 Å, B–Ca 4.0 per nm² at 2.89–2.95 Å", "structure": {"cell_A": [[4.276, 0.0, 0.0], [0.0, 11.622, 0.0], [0.0, 0.0, 43.2]], "symbols": "O O B B O O Ca Ca O O B B O O O O B B O O Ca Ca O O B B O O O O B B O O Ca Ca O O B B O O O O B B O O Ca Ca O O B B O O O O B B O O Ca Ca O O B B O O O O B B O O Ca Ca O O B B O O V B V B V B V B V B V B V B V B V B V B V B V B V B V B V B V B V B V B V B V B V B V B V B V B V B V B V B V B V B V B V B V B", "substrate_atoms": 84, "positions_from_the_learned_potential_A": [[3.28, 4.85, 7.15], [1.14, 0.95, 7.16], [3.69, 3.6, 7.13], [1.55, 2.21, 7.13], [2.94, 2.42, 7.16], [0.8, 3.38, 7.16], [3.38, 0.09, 7.9], [1.24, 5.72, 7.89], [0.58, 8.21, 8.09], [2.72, 9.22, 8.09], [1.35, 9.34, 8.4], [3.49, 8.09, 8.4], [0.89, 10.47, 8.9], [3.04, 6.96, 8.9], [3.3, 1.01, 9.97], [1.16, 4.8, 9.97], [2.86, 2.24, 10.19], [0.73, 3.57, 10.19], [3.62, 3.39, 10.33], [1.48, 2.42, 10.33], [0.99, 11.59, 10.92], [3.12, 5.84, 10.92], [1.47, 9.21, 11.62], [3.61, 8.22, 11.62], [0.71, 8.05, 11.72], [2.85, 9.38, 11.72], [1.15, 6.81, 11.88], [3.29, 10.62, 11.88], [3.13, 4.81, 13.02], [0.99, 1.0, 13.02], [3.56, 3.58, 13.22], [1.42, 2.24, 13.22], [2.81, 2.41, 13.35], [0.67, 3.4, 13.35], [3.3, 0.0, 13.98], [1.16, 5.81, 13.98], [0.67, 8.22, 14.6], [2.81, 9.21, 14.6], [1.42, 9.39, 14.73], [3.56, 8.05, 14.73], [0.99, 10.62, 14.93], [3.13, 6.81, 14.93], [3.29, 1.0, 16.07], [1.15, 4.81, 16.07], [2.85, 2.24, 16.27], [0.72, 3.58, 16.27], [3.61, 3.4, 16.4], [1.47, 2.41, 16.4], [0.98, 0.0, 17.03], [3.11, 5.81, 17.03], [1.47, 9.21, 17.65], [3.61, 8.22, 17.65], [0.72, 8.05, 17.78], [2.85, 9.39, 17.78], [1.15, 6.81, 17.98], [3.29, 10.62, 17.98], [3.14, 4.85, 19.2], [1.0, 1.0, 19.16], [3.57, 3.59, 19.28], [1.43, 2.25, 19.26], [2.81, 2.43, 19.29], [0.67, 3.4, 19.4], [3.26, 0.05, 20.01], [1.11, 5.8, 20.06], [0.53, 8.23, 20.68], [2.66, 9.21, 20.61], [1.29, 9.38, 20.82], [3.42, 8.07, 20.85], [0.86, 10.6, 21.12], [2.98, 6.85, 21.17], [3.46, 1.37, 21.95], [1.08, 4.74, 22.24], [2.96, 2.35, 22.65], [0.78, 3.58, 22.78], [3.74, 3.36, 23.31], [1.59, 2.46, 22.83], [0.81, 0.14, 23.06], [2.93, 5.88, 23.2], [1.53, 9.22, 24.07], [3.68, 8.74, 23.36], [0.59, 8.22, 23.79], [2.95, 9.69, 24.15], [0.78, 6.88, 23.89], [2.97, 11.09, 23.86], [0.75, 11.01, 36.07], [3.04, 10.11, 36.07], [2.88, 0.2, 34.69], [0.74, 1.05, 34.64], [0.81, 10.98, 33.16], [2.98, 10.13, 33.17], [2.88, 0.21, 31.7], [0.71, 1.06, 31.7], [0.8, 11.0, 30.23], [2.97, 10.15, 30.25], [2.88, 0.22, 28.75], [0.71, 1.07, 28.73], [0.79, 10.99, 27.24], [2.94, 10.14, 27.35], [2.96, 0.09, 25.75], [0.66, 1.06, 25.82], [1.82, 2.29, 36.07], [4.11, 1.39, 36.07], [3.95, 3.11, 34.69], [1.81, 3.95, 34.64], [1.88, 2.27, 33.16], [4.05, 1.41, 33.17], [3.95, 3.11, 31.7], [1.78, 3.96, 31.7], [1.87, 2.27, 30.21], [4.04, 1.42, 30.22], [3.95, 3.11, 28.72], [1.77, 3.96, 28.73], [1.87, 2.29, 27.16], [4.01, 1.43, 27.23], [3.98, 3.11, 25.73], [1.71, 4.05, 25.81], [2.89, 5.2, 36.07], [0.9, 4.29, 36.07], [0.74, 6.01, 34.69], [2.88, 6.86, 34.64], [2.94, 5.17, 33.16], [0.84, 4.32, 33.17], [0.74, 6.02, 31.7], [2.85, 6.87, 31.7], [2.94, 5.16, 30.23], [0.83, 4.31, 30.22], [0.74, 6.0, 28.77], [2.85, 6.85, 28.8], [2.95, 5.18, 27.23], [0.81, 4.35, 27.24], [0.83, 6.11, 25.8], [2.83, 6.91, 25.99], [3.96, 8.1, 36.07], [1.97, 7.2, 36.07], [1.81, 8.92, 34.69], [3.95, 9.76, 34.64], [4.01, 8.08, 33.16], [1.91, 7.22, 33.17], [1.81, 8.92, 31.7], [3.92, 9.77, 31.7], [4.01, 8.08, 30.25], [1.9, 7.22, 30.25], [1.8, 8.92, 28.81], [3.91, 9.79, 28.79], [4.02, 8.05, 27.33], [1.89, 7.22, 27.37], [1.81, 8.89, 26.02], [3.8, 9.68, 25.96]], "relaxed_positions_A": [[3.28, 4.85, 7.15], [1.14, 0.95, 7.16], [3.69, 3.6, 7.13], [1.55, 2.21, 7.13], [2.94, 2.42, 7.16], [0.8, 3.38, 7.16], [3.38, 0.09, 7.9], [1.24, 5.72, 7.89], [0.58, 8.21, 8.09], [2.72, 9.22, 8.09], [1.35, 9.34, 8.4], [3.49, 8.09, 8.4], [0.89, 10.47, 8.9], [3.04, 6.96, 8.9], [3.3, 1.01, 9.97], [1.16, 4.8, 9.97], [2.86, 2.24, 10.19], [0.73, 3.57, 10.19], [3.62, 3.39, 10.33], [1.48, 2.42, 10.33], [0.99, 11.59, 10.92], [3.12, 5.84, 10.92], [1.47, 9.21, 11.62], [3.61, 8.22, 11.62], [0.71, 8.05, 11.72], [2.85, 9.38, 11.72], [1.15, 6.81, 11.88], [3.29, 10.62, 11.88], [3.13, 4.81, 13.02], [0.99, 1.0, 13.02], [3.56, 3.58, 13.22], [1.42, 2.24, 13.22], [2.81, 2.41, 13.35], [0.67, 3.4, 13.35], [3.3, 0.0, 13.98], [1.16, 5.81, 13.98], [0.67, 8.22, 14.6], [2.81, 9.21, 14.6], [1.42, 9.39, 14.73], [3.56, 8.05, 14.73], [0.99, 10.62, 14.93], [3.13, 6.81, 14.93], [3.29, 1.0, 16.07], [1.15, 4.81, 16.07], [2.85, 2.24, 16.27], [0.72, 3.58, 16.27], [3.61, 3.4, 16.4], [1.47, 2.41, 16.4], [0.98, 0.0, 17.03], [3.11, 5.81, 17.03], [1.47, 9.21, 17.65], [3.61, 8.22, 17.65], [0.72, 8.05, 17.78], [2.85, 9.39, 17.78], [1.15, 6.81, 17.98], [3.29, 10.62, 17.98], [3.13, 4.84, 19.17], [0.99, 0.99, 19.13], [3.56, 3.58, 19.26], [1.42, 2.24, 19.24], [2.8, 2.42, 19.27], [0.67, 3.41, 19.36], [3.27, 0.06, 20.04], [1.12, 5.79, 20.09], [0.56, 8.23, 20.66], [2.69, 9.21, 20.59], [1.32, 9.39, 20.8], [3.45, 8.07, 20.85], [0.9, 10.61, 21.09], [3.01, 6.84, 21.13], [3.53, 1.4, 21.94], [1.14, 4.66, 22.2], [3.01, 2.34, 22.68], [0.84, 3.54, 22.82], [3.79, 3.34, 23.36], [1.64, 2.42, 22.91], [0.82, 0.1, 23.07], [2.94, 5.87, 23.18], [1.52, 9.2, 24.02], [3.67, 8.71, 23.3], [0.59, 8.19, 23.73], [2.96, 9.68, 24.11], [0.79, 6.85, 23.82], [2.97, 11.08, 23.82], [0.73, 11.02, 36.02], [3.02, 10.12, 36.02], [2.86, 0.21, 34.64], [0.72, 1.06, 34.59], [0.78, 10.99, 33.11], [2.96, 10.14, 33.12], [2.86, 0.22, 31.65], [0.69, 1.07, 31.65], [0.78, 11.02, 30.17], [2.95, 10.16, 30.2], [2.87, 0.23, 28.71], [0.7, 1.08, 28.69], [0.77, 11.0, 27.2], [2.92, 10.15, 27.3], [2.96, 0.11, 25.73], [0.66, 1.06, 25.79], [1.8, 2.3, 36.02], [4.09, 1.4, 36.02], [3.93, 3.12, 34.64], [1.79, 3.96, 34.59], [1.85, 2.28, 33.11], [4.03, 1.42, 33.12], [3.93, 3.12, 31.65], [1.76, 3.97, 31.65], [1.86, 2.29, 30.16], [4.03, 1.44, 30.17], [3.94, 3.12, 28.67], [1.76, 3.97, 28.68], [1.86, 2.3, 27.13], [3.99, 1.44, 27.2], [4.0, 3.11, 25.71], [1.72, 4.05, 25.77], [2.87, 5.21, 36.02], [0.88, 4.31, 36.02], [0.72, 6.03, 34.64], [2.85, 6.87, 34.59], [2.92, 5.18, 33.11], [0.82, 4.33, 33.12], [0.72, 6.03, 31.65], [2.83, 6.88, 31.65], [2.92, 5.18, 30.18], [0.82, 4.32, 30.17], [0.74, 6.0, 28.72], [2.84, 6.86, 28.76], [2.94, 5.19, 27.18], [0.79, 4.36, 27.2], [0.84, 6.14, 25.76], [2.85, 6.93, 25.93], [3.94, 8.11, 36.02], [1.95, 7.21, 36.02], [1.79, 8.93, 34.64], [3.92, 9.77, 34.59], [3.99, 8.09, 33.11], [1.89, 7.23, 33.12], [1.79, 8.93, 31.65], [3.9, 9.78, 31.65], [3.99, 8.09, 30.2], [1.88, 7.23, 30.21], [1.8, 8.92, 28.76], [3.9, 9.8, 28.74], [4.01, 8.07, 27.29], [1.89, 7.24, 27.32], [1.81, 8.91, 25.97], [3.79, 9.68, 25.89]], "largest_force_eV_per_A": 0.053}, "run_times": ["structure search with the learned potential PET-MAD and D3 (148 atoms): 533 s on 16 vCPUs (AMD EPYC).", "r²SCAN+rVV10 potentials and edges of a bulk crystal in our DFT code (28 atoms): 9 s on 16 vCPUs (AMD EPYC).", "HSE06 band edges of a bulk crystal in our DFT code (28 atoms): 10 s on 60 vCPUs (AMD EPYC).", "r²SCAN+rVV10 relaxation of a slab in our DFT code, 3 runs (64 to 148 atoms): 49 to 430 s each on 16 vCPUs (AMD EPYC).", "r²SCAN+rVV10 single point of a slab in our DFT code, 3 runs (64 to 148 atoms): 45 to 277 s each on 16 vCPUs (AMD EPYC)."]}